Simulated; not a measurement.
{"series": "S at the grain boundaries of Mo (bcc)", "what_changes": "the boundary", "about": "These values are gathered from the members' own records, and the series may have further members that aren't given here. A pair of members is compared in the methods that have both. The methods disagree on it if two put it in opposite orders, each by more than any stated margin, and it's otherwise too close to tell if one is within that margin. Signs are counted likewise. A percentage is null where the mean size is within the margin. Agreement between methods doesn't show that they're right.", "quantities": [{"quantity": "segregation energy, in eV: the guest's lowest form at the boundary less its lowest in the bulk, so negative where it's bound", "methods_and_checks": ["r²SCAN relaxations, from a learned potential's search, with the other methods as single points on those structures, scaled to their own lattices. They're at 0 K, with one guest in a small periodic cell. In our tests on 14 cases in metals, twice the area moved the lowest segregation energy by 0.04 eV on average (6% of the mean size, and at most 0.20 eV), and the change in the work of separation by 0.05 eV on average (5% of the mean size, and at most 0.39 eV). Harder searches on other potentials found a form over 0.05 eV lower, in the bulk or at the boundary, in none of 40 random cases, and on the faces in 1 of 40. This sort missed its lab check, of segregation energies in metals. Differences between guests' enthalpies in one metal were off by 0.43 eV, or 139% of their measured size. The median of three of our higher-energy boundaries stood for a polycrystal. Ours is the lowest site's energy at 0 K, while a measurement is made hot, and averages over many sites."], "members": [{"member": "Σ3 (112)[1-10] symmetric tilt boundary", "r²SCAN": -0.66, "PBEsol": -0.53, "RPBE": -0.54}, {"member": "Σ3 (110) twist boundary", "r²SCAN": -0.63, "PBEsol": -0.53, "RPBE": -0.52}, {"member": "Σ5 (310)[001] symmetric tilt boundary", "r²SCAN": -2.25, "PBEsol": -2.05, "RPBE": -2.01}, {"member": "Σ13 (431)[-111] symmetric tilt boundary", "r²SCAN": -2.1, "PBEsol": -1.81, "RPBE": -1.83}, {"member": "Σ11 (332)[1-10] symmetric tilt boundary", "r²SCAN": -2.26, "PBEsol": -1.93, "RPBE": -1.96}, {"member": "Σ13 (510)[001] symmetric tilt boundary", "r²SCAN": -2.97, "PBEsol": -2.71, "RPBE": -2.63}, {"member": "Σ7 (321)[-111] symmetric tilt boundary", "r²SCAN": -2.47, "PBEsol": -2.17, "RPBE": -2.19}, {"member": "Σ3 (111)[1-10] symmetric tilt boundary", "note": "Some forms at the boundary were set aside, since their host stayed below the clean cell's energy without the guest. So that cell isn't its own lowest form.", "r²SCAN": -2.29, "PBEsol": -2.0, "RPBE": -2.0}, {"member": "Σ11 (113)[1-10] symmetric tilt boundary", "r²SCAN": -2.78, "PBEsol": -2.47, "RPBE": -2.45}, {"member": "Σ17 (530)[001] symmetric tilt boundary", "r²SCAN": -2.52, "PBEsol": -2.2, "RPBE": -2.22}, {"member": "Σ9 (114)[1-10] symmetric tilt boundary", "r²SCAN": -2.85, "PBEsol": -2.54, "RPBE": -2.55}, {"member": "Σ19 (116)[1-10] symmetric tilt boundary", "r²SCAN": -3.31, "PBEsol": -3.01, "RPBE": -2.96}, {"member": "Σ5 (210)[001] symmetric tilt boundary", "r²SCAN": -2.7, "PBEsol": -2.45, "RPBE": -2.4}, {"member": "Σ9 (221)[1-10] symmetric tilt boundary", "r²SCAN": -2.7, "PBEsol": -2.39, "RPBE": -2.38}, {"member": "Σ5 (001) twist boundary", "r²SCAN": -2.68, "PBEsol": -2.34, "RPBE": -2.39}], "agreement": {"margin": 0.05, "all methods": {"on_each_member's_sign": {"agree": 15, "disagree": 0}, "on_each_pair's_order": {"agree": 96, "disagree": 0, "too_close_to_tell": 9}}, "PBEsol against r²SCAN": {"on_each_member's_sign": {"agree": 15, "disagree": 0}, "on_each_pair's_order": {"agree": 96, "disagree": 0, "too_close_to_tell": 9}, "mean_difference": 0.269, "mean_absolute_difference_as_percent_of_the_mean_size": 11.5, "mean_absolute_difference_in_changes_between_members_as_percent_of_their_mean_size": 9.6}, "RPBE against r²SCAN": {"on_each_member's_sign": {"agree": 15, "disagree": 0}, "on_each_pair's_order": {"agree": 96, "disagree": 0, "too_close_to_tell": 9}, "mean_difference": 0.276, "mean_absolute_difference_as_percent_of_the_mean_size": 11.8, "mean_absolute_difference_in_changes_between_members_as_percent_of_their_mean_size": 9.2}}}, {"quantity": "change in the ideal work of separation, in eV for each guest, when the boundary is parted into two free faces, with the guest in its lowest form on or just under either face", "methods_and_checks": ["r²SCAN relaxations, from a learned potential's search, with the other methods as single points on those structures, scaled to their own lattices. They're at 0 K, with one guest in a small periodic cell. In our tests on 14 cases in metals, twice the area moved the lowest segregation energy by 0.04 eV on average (6% of the mean size, and at most 0.20 eV), and the change in the work of separation by 0.05 eV on average (5% of the mean size, and at most 0.39 eV). Harder searches on other potentials found a form over 0.05 eV lower, in the bulk or at the boundary, in none of 40 random cases, and on the faces in 1 of 40. This sort passed its lab check, of the sign of a guest's effect on cohesion in metals. Most of those measurements are loose, and the size of the change is unchecked."], "members": [{"member": "Σ3 (112)[1-10] symmetric tilt boundary", "r²SCAN": -3.71, "PBEsol": -3.33, "RPBE": -3.49}, {"member": "Σ3 (110) twist boundary", "r²SCAN": -3.99, "PBEsol": -3.51, "RPBE": -3.77}, {"member": "Σ5 (310)[001] symmetric tilt boundary", "r²SCAN": -2.61, "PBEsol": -2.28, "RPBE": -2.44}, {"member": "Σ13 (431)[-111] symmetric tilt boundary", "r²SCAN": -2.6, "PBEsol": -2.29, "RPBE": -2.53}, {"member": "Σ11 (332)[1-10] symmetric tilt boundary", "r²SCAN": -2.25, "PBEsol": -1.98, "RPBE": -2.24}, {"member": "Σ13 (510)[001] symmetric tilt boundary", "r²SCAN": -2.14, "PBEsol": -1.82, "RPBE": -2.07}, {"member": "Σ7 (321)[-111] symmetric tilt boundary", "r²SCAN": -2.08, "PBEsol": -1.76, "RPBE": -2.05}, {"member": "Σ3 (111)[1-10] symmetric tilt boundary", "note": "Some forms at the boundary were set aside, since their host stayed below the clean cell's energy without the guest. So that cell isn't its own lowest form.", "r²SCAN": -2.03, "PBEsol": -1.82, "RPBE": -2.03}, {"member": "Σ11 (113)[1-10] symmetric tilt boundary", "r²SCAN": -2.05, "PBEsol": -1.77, "RPBE": -2.02}, {"member": "Σ17 (530)[001] symmetric tilt boundary", "r²SCAN": -2.32, "PBEsol": -2.12, "RPBE": -2.21}, {"member": "Σ9 (114)[1-10] symmetric tilt boundary", "r²SCAN": -2.14, "PBEsol": -1.86, "RPBE": -2.06}, {"member": "Σ19 (116)[1-10] symmetric tilt boundary", "r²SCAN": -1.76, "PBEsol": -1.5, "RPBE": -1.67}, {"member": "Σ5 (210)[001] symmetric tilt boundary", "r²SCAN": -2.31, "PBEsol": -2.04, "RPBE": -2.18}, {"member": "Σ9 (221)[1-10] symmetric tilt boundary", "r²SCAN": -1.83, "PBEsol": -1.54, "RPBE": -1.84}, {"member": "Σ5 (001) twist boundary", "note": "The host's moves on the faces count from a stored cell, which moves by up to 0.5 Å with no guest.", "r²SCAN": -2.33, "PBEsol": -2.19, "RPBE": -2.29}], "agreement": {"margin": 0.05, "all methods": {"on_each_member's_sign": {"agree": 15, "disagree": 0}, "on_each_pair's_order": {"agree": 87, "disagree": 1, "too_close_to_tell": 17}}, "PBEsol against r²SCAN": {"on_each_member's_sign": {"agree": 15, "disagree": 0}, "on_each_pair's_order": {"agree": 93, "disagree": 0, "too_close_to_tell": 12}, "mean_difference": 0.289, "mean_absolute_difference_as_percent_of_the_mean_size": 12.0, "mean_absolute_difference_in_changes_between_members_as_percent_of_their_mean_size": 13.6}, "RPBE against r²SCAN": {"on_each_member's_sign": {"agree": 15, "disagree": 0}, "on_each_pair's_order": {"agree": 88, "disagree": 1, "too_close_to_tell": 16}, "mean_difference": 0.084, "mean_absolute_difference_as_percent_of_the_mean_size": 3.5, "mean_absolute_difference_in_changes_between_members_as_percent_of_their_mean_size": 13.5}}}]}